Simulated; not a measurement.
{"material": "amorphous Si₆₃Ta₃₇ oxide", "family": "silicate, aluminate and oxynitride glasses", "design": {"Al": 0, "Mg": 0, "Sr": 0, "La": 0, "Y": 0, "Sc": 0, "Ta": 37, "Ti": 0, "nitrogen": 0}, "nominal_atomic_percent": {"Si": 19.78, "Ta": 11.62, "O": 68.6}, "method": "One small cell of this glass, which a learned potential quenched from the melt. r²SCAN in the DFT code relaxed the atoms without spin, in a cell whose volume the potential had set, and HSE06 was run on the result. A gap lies between a cell's highest filled and lowest empty levels at Γ, so tail and defect states count. The formation energy is from the elements' crystals and O₂ and N₂ molecules, with no correction. The quench is many orders of magnitude faster than any real melt's, and the glass has no hydrogen or pores, so a deposited film may be denser or lighter. This composition may crystallise or unmix when it is really melted.", "check_against_measurements": "None of these values has been checked against measurements.", "atoms_in_the_cell": {"O": 57, "Si": 16, "Ta": 10}, "shows_crystalline_order": false, "formation_energy_ev_per_atom": -2.926, "r2scan_gap_ev": 4.128, "hse06_gap_ev": 5.254, "relaxation": {"converged": true, "steps": 12, "energy_change_ev": -0.236, "largest_force_left_ev_per_angstrom": 0.035}, "structure_from_the_learned_potential": {"cubic_cell_side_angstrom": 10.945, "positions_angstrom": {"O": [[8.437, 1.377, 4.101], [9.822, 6.296, 5.562], [3.486, 5.216, 1.368], [4.25, 9.915, 8.55], [8.689, 7.828, 9.873], [2.21, 3.502, 2.826], [5.108, 0.088, 5.93], [5.224, 6.944, 0.521], [7.76, 1.165, 1.415], [6.549, 2.734, 10.401], [9.619, 5.926, 1.489], [0.443, 7.514, 0.251], [2.906, 7.107, 10.482], [7.022, 8.403, 1.466], [7.784, 7.984, 3.951], [9.336, 10.334, 2.608], [3.829, 2.45, 10.426], [10.681, 8.032, 2.706], [3.003, 3.539, 5.472], [0.47, 3.251, 4.759], [0.386, 2.169, 9.376], [2.281, 1.358, 4.292], [6.431, 0.405, 8.183], [6.905, 9.378, 9.554], [9.94, 4.697, 10.054], [2.295, 3.863, 8.117], [8.871, 3.628, 5.428], [2.336, 0.009, 9.953], [1.365, 5.398, 6.137], [0.774, 0.152, 7.78], [6.836, 10.415, 3.186], [8.623, 3.476, 0.947], [8.36, 8.655, 7.289], [1.034, 5.98, 9.053], [0.786, 10.36, 3.362], [4.751, 2.215, 7.758], [5.201, 10.934, 10.702], [9.921, 9.092, 4.961], [2.758, 0.538, 1.857], [1.124, 5.847, 2.241], [9.279, 1.391, 6.773], [7.568, 5.651, 0.002], [1.422, 4.038, 0.256], [6.177, 4.513, 8.028], [8.825, 1.644, 9.878], [4.992, 7.986, 6.457], [5.313, 8.501, 3.812], [6.848, 2.03, 6.093], [3.97, 5.548, 6.884], [7.202, 6.498, 6.199], [10.531, 3.984, 7.65], [6.059, 7.075, 8.966], [4.381, 4.966, 9.893], [1.408, 8.52, 8.901], [3.271, 9.906, 3.874], [2.757, 9.507, 6.412], [9.467, 10.258, 8.998]], "Si": [[10.409, 9.446, 3.443], [8.382, 2.095, 5.569], [3.985, 6.05, 0.085], [6.698, 8.789, 3.02], [7.957, 2.21, 0.176], [8.432, 9.049, 8.865], [2.006, 2.94, 4.336], [2.669, 4.593, 6.698], [8.104, 0.415, 2.819], [5.638, 10.374, 9.218], [10.931, 6.85, 1.665], [2.242, 0.06, 3.358], [8.986, 4.938, 0.363], [2.017, 4.611, 1.668], [1.405, 7.257, 9.922], [5.752, 1.218, 6.929]], "Ta": [[10.542, 4.529, 5.91], [3.512, 0.782, 0.149], [6.932, 7.397, 10.728], [4.391, 9.38, 5.33], [8.638, 7.732, 5.609], [0.723, 4.075, 9.352], [5.693, 6.313, 7.311], [2.239, 9.994, 8.171], [10.066, 1.049, 8.481], [5.226, 3.41, 9.237]]}}, "structure_relaxed_by_dft": {"cubic_cell_side_angstrom": 10.945, "positions_angstrom": {"O": [[8.424, 1.348, 4.125], [9.847, 6.337, 5.58], [3.521, 5.357, 1.38], [4.239, 9.796, 8.544], [8.705, 7.821, 9.888], [2.288, 3.548, 2.768], [5.105, 0.065, 5.969], [5.161, 7.127, 0.399], [7.792, 1.132, 1.404], [6.535, 2.696, 10.406], [9.623, 5.894, 1.464], [0.428, 7.496, 0.24], [2.847, 7.064, 10.348], [7.073, 8.283, 1.56], [7.773, 8.023, 4.044], [9.356, 10.331, 2.631], [3.801, 2.485, 10.477], [10.612, 8.003, 2.693], [2.983, 3.545, 5.447], [0.459, 3.404, 4.646], [0.37, 2.152, 9.407], [2.134, 1.415, 4.246], [6.43, 0.332, 8.192], [6.887, 9.349, 9.61], [9.924, 4.601, 10.065], [2.308, 3.894, 8.124], [8.895, 3.598, 5.462], [2.373, 0.055, 9.881], [1.362, 5.38, 6.173], [0.761, 0.124, 7.777], [6.838, 10.403, 3.158], [8.562, 3.474, 0.971], [8.353, 8.693, 7.316], [0.887, 5.989, 8.992], [0.838, 10.271, 3.322], [4.761, 2.173, 7.797], [5.143, 10.931, 10.669], [9.956, 9.091, 4.969], [2.737, 0.549, 1.841], [1.126, 5.857, 2.241], [9.274, 1.365, 6.802], [7.548, 5.658, 0.022], [1.496, 4.162, 0.199], [6.204, 4.469, 8.055], [8.797, 1.672, 9.848], [5.043, 7.985, 6.482], [5.297, 8.504, 3.847], [6.85, 2.0, 6.124], [4.02, 5.505, 6.868], [7.249, 6.466, 6.223], [10.573, 3.901, 7.605], [6.169, 7.028, 8.932], [4.444, 4.989, 9.926], [1.32, 8.545, 8.895], [3.329, 10.049, 3.924], [2.724, 9.431, 6.418], [9.479, 10.258, 9.053]], "Si": [[10.426, 9.422, 3.442], [8.383, 2.084, 5.586], [3.978, 6.119, 0.038], [6.687, 8.776, 3.078], [7.954, 2.199, 0.179], [8.434, 9.053, 8.899], [1.988, 3.015, 4.277], [2.691, 4.597, 6.687], [8.117, 0.402, 2.828], [5.605, 10.314, 9.212], [10.924, 6.835, 1.651], [2.234, 0.096, 3.341], [8.975, 4.913, 0.359], [2.074, 4.685, 1.641], [1.322, 7.23, 9.869], [5.762, 1.19, 6.97]], "Ta": [[10.552, 4.568, 5.902], [3.493, 0.813, 0.134], [6.954, 7.407, 10.772], [4.382, 9.377, 5.371], [8.674, 7.764, 5.658], [0.723, 4.071, 9.338], [5.74, 6.316, 7.294], [2.226, 9.965, 8.16], [10.074, 1.045, 8.497], [5.243, 3.422, 9.243]]}}, "run_times": ["a learned potential's quench at 7 K/ps in LAMMPS, 4 melts to a run, 4 runs (398 atoms): 2,493 to 5,348 s each on 4 vCPUs (AMD EPYC).", "a learned potential's quench of 6 small cells in LAMMPS (83 atoms): 309 s on 4 vCPUs (AMD EPYC).", "r²SCAN relaxation, 6 runs (76 to 83 atoms): 53 to 117 s each on 16 vCPUs (Intel Xeon).", "r²SCAN single point, 6 runs (76 to 83 atoms): 9 to 12 s each on 16 vCPUs (Intel Xeon).", "HSE06 single point, 6 runs (76 to 83 atoms): 22 to 29 s each on 16 vCPUs (Intel Xeon)."]}